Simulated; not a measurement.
{"formula": "YSc3(BO3)4", "space_group": "P-1", "property": "effective masses", "method": {"name": "r²SCAN without spin–orbit coupling or phonons, as the bare bands' conductivity masses, averaged over each edge's carriers at 300 K", "program": "The DFT code and BoltzTraP2 26.3.1", "known_error": "In our tests against HSE06 with spin–orbit coupling, r²SCAN's mean masses were 8% off for the electrons of 12 semiconductors and 13% off for the holes of nine, which were mostly too light."}, "notes": ["A carrier's mass is the harmonic mean over directions.", "The distance to the next band is the least at one k-point, among the states within 0.1 eV of the edge.", "The calculated cell is nearly 2 copies of a smaller one. That folds the bands, so the next band can be the same one, brought from another wavevector.", "The remaining notes are on the crystal's structure and ground state.", "The gap in r²SCAN is typically 20 to 30% too narrow, by our tests."], "values": {"electron_mass_mₑ": 1.9, "electron_masses_by_direction_mₑ": {"at 18° from [110]": 1.7, "at 14° from [101]": 2.0, "at 18° from [1−1−1]": 2.1}, "electron_density_of_states_mass_mₑ": 1.9, "effective_density_of_conduction_states_at_300_K_per_cm3": 6.7e+19, "distance_to_the_next_conduction_band_eV": 0.08, "hole_mass_mₑ": 2.9, "hole_masses_by_direction_mₑ": {"at 11° from [011]": 2.5, "at 11° from the normal to the bc plane": 2.6, "at 11° from [01−1]": 4.2}, "hole_density_of_states_mass_mₑ": 4.0, "effective_density_of_valence_states_at_300_K_per_cm3": 2e+20, "distance_to_the_next_valence_band_eV": 0.03}, "structure": {"cell": {"a": 4.812, "b": 5.901, "c": 7.639, "alpha": 105.11, "beta": 90.13, "gamma": 90.04}, "sites": [["Y", "1a", 0, 0, 0], ["Sc", "1b", 0, 0, 0.5], ["Sc", "1e", 0.5, 0.5, 0], ["Sc", "1h", 0.5, 0.5, 0.5], ["B", "2i", 0.0025, 0.4933, 0.7461], ["B", "2i", 0.4973, 0.9966, 0.2588], ["O", "2i", 0.1436, 0.3534, 0.6007], ["O", "2i", 0.1512, 0.6267, 0.8909], ["O", "2i", 0.2124, 0.997, 0.2637], ["O", "2i", 0.2847, 0.4955, 0.2509], ["O", "2i", 0.3513, 0.8536, 0.6061], ["O", "2i", 0.3721, 0.1506, 0.8874]], "relaxed_in": "r²SCAN", "starting_structure": "a guess, made by putting other elements into another crystal's structure, and relaxing or resizing it with learned potentials"}, "ground_state": {"method": "r²SCAN", "program": "dft", "energy_above_hull_meV_per_atom": 14, "magnetic_order": "none"}, "run_times": {"this_property": ["r²SCAN single point with band energies, 5 runs (20 atoms, 48 k-points): from 12 s (bands at 276 k-points) to 17 s (bands at 320 k-points) on 16 vCPUs (AMD EPYC), summing to 74 s.", "BoltzTraP2, band interpolation and Boltzmann transport (20 atoms, 9 bands, 663 irreducible k-points): 14 s on 4 vCPUs (AMD EPYC).", "Together these used 21 vCPU-minutes."]}}